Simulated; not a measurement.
{"material": "amorphous Si₆₇La₃₃ oxide", "family": "silicate, aluminate and oxynitride glasses", "design": {"Al": 0, "Mg": 0, "Sr": 0, "La": 33, "Y": 0, "Sc": 0, "Ta": 0, "Ti": 0, "nitrogen": 0}, "nominal_atomic_percent": {"Si": 23.63, "La": 11.64, "O": 64.73}, "method": "One small cell of this glass, which a learned potential quenched from the melt. r²SCAN in the DFT code relaxed the atoms without spin, in a cell whose volume the potential had set, and HSE06 was run on the result. A gap lies between a cell's highest filled and lowest empty levels at Γ, so tail and defect states count. The formation energy is from the elements' crystals and O₂ and N₂ molecules, with no correction. The quench is many orders of magnitude faster than any real melt's, and the glass has no hydrogen or pores, so a deposited film may be denser or lighter. This composition may crystallise or unmix when it is really melted.", "check_against_measurements": "None of these values has been checked against measurements.", "atoms_in_the_cell": {"La": 8, "O": 50, "Si": 19}, "shows_crystalline_order": false, "formation_energy_ev_per_atom": -3.158, "r2scan_gap_ev": 4.678, "hse06_gap_ev": 5.828, "relaxation": {"converged": true, "steps": 6, "energy_change_ev": -0.112, "largest_force_left_ev_per_angstrom": 0.049}, "structure_from_the_learned_potential": {"cubic_cell_side_angstrom": 10.434, "positions_angstrom": {"La": [[7.119, 9.067, 2.01], [3.808, 2.449, 5.364], [7.719, 5.17, 0.604], [7.511, 8.276, 6.918], [0.393, 3.248, 8.758], [3.785, 8.782, 0.01], [8.571, 5.525, 4.133], [3.545, 4.568, 10.139]], "O": [[5.096, 5.826, 3.792], [1.023, 6.28, 6.17], [1.147, 5.055, 10.067], [1.32, 3.614, 6.635], [6.884, 1.015, 3.452], [4.605, 0.788, 8.708], [7.684, 3.692, 2.666], [1.93, 6.48, 1.657], [7.977, 7.554, 0.163], [3.437, 6.819, 9.093], [8.769, 1.391, 1.941], [5.287, 0.753, 5.588], [5.476, 8.171, 8.179], [2.66, 2.477, 8.83], [2.533, 0.634, 6.908], [5.349, 5.377, 1.122], [5.832, 10.148, 0.346], [4.071, 6.813, 6.36], [2.348, 10.2, 9.44], [0.667, 0.49, 2.165], [9.302, 9.694, 0.633], [9.061, 8.746, 8.494], [3.082, 7.098, 4.123], [8.875, 2.149, 7.322], [5.056, 2.227, 0.534], [7.893, 0.235, 5.864], [7.256, 5.748, 6.275], [7.156, 6.632, 2.55], [0.079, 4.557, 4.453], [4.998, 7.874, 1.878], [3.319, 0.678, 1.856], [1.207, 8.885, 5.968], [9.244, 7.589, 5.536], [2.732, 4.756, 4.848], [4.899, 4.546, 5.816], [2.831, 3.282, 1.346], [8.363, 3.869, 9.15], [0.574, 7.504, 3.766], [0.212, 7.53, 10.367], [7.016, 1.58, 9.247], [5.431, 5.477, 8.211], [10.329, 1.607, 10.209], [6.529, 3.284, 7.292], [4.485, 2.523, 3.264], [8.748, 2.333, 4.597], [2.196, 0.342, 4.326], [2.317, 8.895, 2.352], [0.091, 0.801, 5.856], [6.602, 9.051, 4.416], [9.78, 5.601, 1.57]], "Si": [[5.522, 6.419, 2.369], [2.097, 0.032, 2.697], [3.934, 2.231, 1.807], [2.012, 7.417, 3.0], [2.962, 0.919, 8.531], [1.224, 4.768, 5.534], [0.592, 6.132, 0.711], [0.404, 7.58, 5.415], [7.659, 2.706, 8.297], [6.537, 0.16, 4.833], [9.041, 1.39, 5.879], [1.493, 0.011, 5.799], [3.944, 5.903, 4.965], [9.952, 0.734, 1.031], [6.109, 4.798, 6.854], [9.268, 8.371, 10.031], [5.638, 1.069, 9.946], [4.549, 6.896, 7.913], [8.004, 2.193, 3.115]]}}, "structure_relaxed_by_dft": {"cubic_cell_side_angstrom": 10.434, "positions_angstrom": {"La": [[7.151, 9.055, 1.99], [3.794, 2.457, 5.377], [7.732, 5.178, 0.594], [7.511, 8.258, 6.917], [0.4, 3.256, 8.715], [3.788, 8.774, 10.399], [8.46, 5.424, 4.2], [3.546, 4.551, 10.154]], "O": [[5.141, 5.84, 3.807], [1.094, 6.287, 6.173], [1.159, 5.033, 10.066], [1.342, 3.6, 6.577], [6.885, 0.981, 3.455], [4.601, 0.786, 8.724], [7.644, 3.637, 2.664], [1.911, 6.501, 1.667], [7.996, 7.559, 0.144], [3.389, 6.834, 9.082], [8.765, 1.35, 1.925], [5.276, 0.749, 5.599], [5.47, 8.13, 8.193], [2.675, 2.5, 8.81], [2.515, 0.643, 6.916], [5.352, 5.392, 1.128], [5.84, 10.142, 0.328], [4.078, 6.796, 6.347], [2.328, 10.233, 9.451], [0.706, 0.536, 2.12], [9.349, 9.681, 0.618], [9.08, 8.743, 8.475], [3.122, 7.132, 4.08], [8.854, 2.183, 7.3], [5.065, 2.226, 0.552], [7.865, 0.246, 5.87], [7.234, 5.73, 6.349], [7.177, 6.644, 2.549], [0.042, 4.631, 4.468], [5.036, 7.892, 1.868], [3.359, 0.713, 1.927], [1.172, 8.884, 6.002], [9.249, 7.494, 5.547], [2.725, 4.775, 4.774], [4.887, 4.527, 5.802], [2.873, 3.308, 1.397], [8.373, 3.902, 9.116], [0.599, 7.553, 3.783], [0.214, 7.497, 10.336], [7.025, 1.608, 9.268], [5.35, 5.439, 8.223], [10.309, 1.622, 10.185], [6.482, 3.272, 7.314], [4.555, 2.557, 3.302], [8.778, 2.31, 4.572], [2.149, 0.35, 4.341], [2.313, 8.923, 2.335], [0.07, 0.795, 5.904], [6.6, 9.03, 4.433], [9.773, 5.581, 1.546]], "Si": [[5.543, 6.434, 2.367], [2.108, 0.054, 2.705], [3.975, 2.258, 1.859], [2.018, 7.45, 2.998], [2.96, 0.935, 8.542], [1.24, 4.783, 5.503], [0.597, 6.115, 0.706], [0.411, 7.559, 5.429], [7.652, 2.733, 8.294], [6.511, 0.143, 4.836], [9.02, 1.386, 5.883], [1.474, 0.005, 5.824], [3.948, 5.908, 4.938], [9.967, 0.734, 1.001], [6.057, 4.786, 6.88], [9.292, 8.362, 10.009], [5.645, 1.078, 9.95], [4.506, 6.883, 7.915], [7.999, 2.148, 3.106]]}}, "run_times": ["a learned potential's quench at 7 K/ps in LAMMPS, 4 melts to a run, 4 runs (397 atoms): 2,591 to 4,002 s each on 4 vCPUs (AMD EPYC, Intel Xeon).", "a learned potential's quench of 6 small cells in LAMMPS (82 atoms): 141 s on 4 vCPUs (AMD EPYC).", "r²SCAN relaxation, 6 runs (77 to 82 atoms): 22 to 54 s each on 16 vCPUs (AMD EPYC, Intel Xeon).", "r²SCAN single point, 6 runs (77 to 82 atoms): 5 to 11 s each on 16 vCPUs (AMD EPYC, Intel Xeon).", "HSE06 single point, 6 runs (77 to 82 atoms): 12 to 20 s each on 16 vCPUs (AMD EPYC)."]}